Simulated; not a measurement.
{"title": "Electromigration barriers: the Rh antisite with a vacancy in RhSi", "crystal": {"formula": "RhSi", "structure": "B20", "space group": "P2_13 (198)", "r²SCAN conventional cell's edges in Å, and its angles": [4.683, 4.683, 4.683, 90.0, 90.0, 90.0]}, "method": "Plane-wave PAW DFT in our DFT code, in a periodic cell of 128 sites, at the perfect crystal's lattice at 0 K, with no spin–orbit coupling or zero-point energy. The learned potential PET-MAD proposed the starting structures, and gives none of the values. Structures and vibrations are r²SCAN's, without spin, with 0.25 eV of Gaussian smearing and k-points about 0.24 Å⁻¹ apart. Energies are single points on an interpolated mesh that is three times as fine, extrapolated from 0.15 eV of smearing to none, each with a search for lower electronic and magnetic states at 0.34 Å⁻¹. PBEsol and RPBE take those structures, scaled to their own volumes of the crystal. The smooth cutoff's middle is 450 eV in r²SCAN and 360 eV in the others. Each energy is corrected to zero pressure, by r²SCAN's stress and bulk modulus. The vibrations of form 2, form 3, the saddle of hop 1, the saddle of hop 2 and the saddle of hop 3 were run separately, in 104 minutes on an H100, and aren't among its listed runs.", "lab_check": "This method missed its lab check. The main method differed from the measured values of 12 energies of vacancies' formation and migration by 12% on average; 5 elements' activation energies of self-diffusion by 3% on average; 5 elements' diffusion coefficients at high temperatures by a factor of 6.9 on average (all too low); 7 tracers' activation energies in compounds by 27% on average (5 too high); and 4 tracers' diffusion coefficients in compounds by a factor of 110 on average (all too low). Those are in Al, Co, Cu, Mo, MoSi2, Ni2Si, Ni3Al, NiAl, TiAl and W, and we found no firm value for Ru, Rh or Ir. Only the compounds' tracers were outside our limits. Compounds were taken as exactly stoichiometric, though a slight excess of one element can move their energies by more than these misses.", "our_tests": "In r²SCAN, in five or six crystals of high symmetry, cells of over twice the size moved 24 single defects' formation energies by 2% on average (0.13 eV at most), and 10 vacancies' barriers by 2% (0.08 eV). One of those cells' 9 searches for an interstitial missed its lowest form, by 0.2 eV. Denser k-points moved such energies by under 1% on average, and prefactors by up to threefold. A second search, on another potential, repeated 20 of 20 defects' barriers, and VASP's single points differed on 13 by under 1% on average (0.04 eV at most). A search can still miss a lower form or route. ", "about": "As this defect travels it carries 1 Rh atom with it and 2 Si atoms the other way. A migration barrier is the highest saddle of the lowest route found on which the defect advances without end, over the lowest form that has the same atoms, which needn't lie on that route. How much it carries depends on its number too, so the activation energy adds its formation energy, with atoms taken from or given to the bulk. That is an effective energy at 300 °C, with the chemical potentials that the bulk's single defects set at the exact composition. Rates are from classical harmonic transition-state theory, with the forms in equilibrium with each other, and are poor for barriers under about 0.15 eV. All methods use r²SCAN's vibrations of all the free atoms, in which any mode under 1.0 THz counts as that, but for a saddle's unstable one. Diffusion is that of a walk on the listed hops. A hop with no prefactor of its own takes that of r²SCAN's limiting one, and a form with no vibrations of its own takes the entropy of r²SCAN's lowest. The walk's count of parallel paths can be threefold off. The temperatures stand for a working chip, an accelerated test and the hottest step in making its wiring, at zero pressure. The current's force isn't calculated here. Lengths are in Å, volumes in Å³, charges in e and moments in μB. Bader charges are rough, and are left out where the program found their basins unstable.", "search": {"about": "The potential tried hops of near atoms of either element into an empty site, and of two in a chain where one alone fell back. The defect had to stay within about 5 Å across, with at most three further misplaced atoms or empty sites. It sought no saddle over 7 eV. r²SCAN screened the likely hops by single points, and refined the lowest routes by climbing-image elastic bands.", "on the potential": {"forms": 43, "elastic bands": 90}, "in r²SCAN": {"single points": 30, "relaxations": 6, "elastic bands": 4}}, "effective formation energy of its lowest form, eV": {"r²SCAN": 2.95, "PBEsol": 3.09, "RPBE": 2.74, "spread": "0.35 eV, or 12% of their mean size"}, "binding energy of form 1 against its parts far apart (Si vacancy and Rh on Si's site), in eV, positive if bound": {"r²SCAN": 0.24, "PBEsol": 0.21, "RPBE": 0.18}, "supercell": [[9.3657, 9.3657, 0.0], [9.3657, 0.0, 9.3657], [9.3657, -9.3657, 0.0]], "perfect crystal, in r²SCAN": {"Si": {"mean Bader charge": 0.81, "mean Bader volume": 10.2}, "Rh": {"mean Bader charge": -0.81, "mean Bader volume": 15.41}}, "forms, with energies over each method's lowest": [{"form": 1, "energy, eV": {"r²SCAN": 0.0, "PBEsol": 0.0, "RPBE": 0.0}, "in r²SCAN": {"parts": [{"part": "Si vacancy", "neighbours": {"Rh": "1 at 2.43, 1 at 2.51, 2 at 2.52, 2 at 2.60, 1 at 2.62", "Si": "1 at 2.76, 2 at 2.80, 2 at 2.82, 1 at 2.84"}, "neighbours in the perfect cell": {"Rh": "3 at 2.48, 4 at 2.53", "Si": "6 at 2.90"}, "neighbours' mean Bader charges": {"Rh": -0.76, "Si": 0.77}}, {"part": "Rh on Si's site", "neighbours": {"Rh": "2 at 2.64, 4 at 2.67, 1 at 2.69", "Si": "1 at 2.65, 1 at 2.71, 1 at 2.73, 1 at 2.77, 1 at 2.80, 1 at 2.83"}, "Bader charge": -0.22, "Bader volume": 14.2}], "the parts' distances from each other, from an antisite's lattice site": [4.06], "structure": {"elements, in order": "Si62Rh65", "positions": [[10.9181, -6.349, 0.9073], [2.9593, 0.8012, 1.6708], [14.7938, 6.2896, 3.078], [6.2626, -1.582, 0.7438], [7.7315, -3.9146, 1.587], [8.6133, -0.7335, 3.9391], [5.4058, 1.6853, 3.1085], [6.2634, 3.0783, 0.7511], [7.7371, 0.7526, 1.5989], [8.6231, 3.9548, 3.9409], [24.1612, 1.5975, 7.7699], [15.5864, -6.2363, 5.3551], [7.7627, 0.7507, 6.277], [17.9731, -5.3969, 8.5942], [14.751, -3.1232, 3.1239], [15.6651, -1.5988, 0.7504], [7.7763, 5.4376, 1.6002], [18.0528, -0.6308, 3.9144], [10.1043, -3.0599, 3.0856], [10.962, -1.6182, 0.7592], [12.5088, -3.9749, 1.6642], [13.3168, -0.7329, 3.9315], [19.4835, 6.2593, 7.7318], [10.9525, -1.6029, 5.4171], [12.4878, -4.0346, 6.1831], [13.2851, -0.7421, 8.6416], [10.1001, 1.608, 3.0785], [10.9642, 3.0833, 0.723], [12.4528, 0.7372, 1.6046], [13.3127, 3.9373, 3.9412], [10.1022, 1.6115, 7.7276], [10.9636, 3.0843, 5.4297], [12.4475, 0.7491, 6.2898], [13.289, 3.934, 8.6583], [10.1019, 6.2649, 3.0926], [10.9858, 7.746, 0.7336], [12.4425, 5.4202, 1.5954], [13.328, 8.6029, 3.9445], [19.4704, -3.0862, 7.7827], [20.3365, -1.6234, 5.4557], [12.4486, 5.4117, 6.3091], [22.6848, -0.7566, 8.6517], [14.7751, -3.0815, 7.7543], [15.6587, -1.5912, 5.4184], [17.1217, -3.9257, 6.2693], [17.9848, -0.7369, 8.6324], [14.7656, 1.5979, 3.0727], [15.6141, 3.1047, 0.7007], [17.237, 0.7913, 1.6606], [18.0838, 3.8115, 3.8777], [14.7677, 1.6003, 7.7828], [15.6463, 3.1051, 5.4372], [17.1373, 0.727, 6.2986], [18.0075, 3.9313, 8.6025], [14.7952, 6.2721, 7.7799], [15.6597, 7.7561, 5.4246], [17.1392, 5.4019, 6.2683], [17.9628, 8.6071, 8.6022], [19.4865, 1.6009, 7.7756], [20.3972, 3.0439, 5.2831], [21.8463, 0.7331, 6.3056], [22.6642, 3.9447, 8.6033], [13.3454, -6.3091, 1.5984], [12.564, -7.8316, 4.0034], [11.0536, -5.252, 3.054], [10.0398, -8.7415, 0.566], [8.6355, -1.6247, 1.6339], [7.73, -3.0467, 3.9718], [6.3067, -0.6874, 3.0498], [5.3739, -3.9564, 0.6988], [8.6702, 3.0421, 1.6207], [7.7305, 1.6415, 3.9695], [15.7461, -5.3502, 3.0259], [5.3395, 0.7174, 0.717], [18.0096, -6.3032, 6.2952], [17.0786, -7.734, 8.6208], [15.6761, -5.3647, 7.7079], [14.7849, -8.6838, 5.423], [18.037, -1.6366, 1.6266], [17.1148, -3.0029, 3.9759], [15.6934, -0.6978, 3.0289], [14.7801, -3.965, 0.7104], [13.3514, -1.6343, 1.6398], [12.394, -2.9653, 4.0303], [10.9867, -0.6881, 3.0329], [10.062, -3.9655, 0.7033], [13.3605, -1.6471, 6.3314], [12.398, -3.0751, 8.6333], [11.0283, -0.7202, 7.6939], [10.0468, -3.9844, 5.3738], [13.3316, 3.0567, 1.6183], [12.4175, 1.6387, 3.9747], [10.9937, 3.9743, 3.0518], [10.0625, 0.7056, 0.7039], [13.3389, 3.0527, 6.3275], [12.3793, 1.6462, 8.666], [20.3578, -5.3973, 7.739], [10.072, 0.7143, 5.3884], [3.9565, -1.6433, 1.634], [12.4497, 6.2878, 3.9939], [20.378, -0.8522, 3.0986], [10.0813, 5.3813, 0.7009], [22.7168, -1.6583, 6.3421], [21.7875, -3.071, 8.6913], [20.3842, -0.7486, 7.769], [19.4441, -3.9728, 5.4035], [18.025, -1.6176, 6.3296], [17.0805, -3.0299, 8.6464], [15.6653, -0.6939, 7.746], [14.7758, -3.9521, 5.3835], [8.5218, -6.213, 1.51], [16.9857, 1.6505, 4.037], [15.6577, 3.9886, 3.0546], [14.7673, 0.7122, 0.7179], [18.0428, 3.0271, 6.3028], [17.0893, 1.6348, 8.6617], [15.6832, 3.9658, 7.7384], [14.7348, 0.6872, 5.3962], [8.6523, -1.6348, 6.3091], [17.1135, 6.3002, 8.6428], [25.0441, -0.7246, 7.7422], [14.7627, 5.3916, 5.4024], [13.3895, -6.3582, 6.361], [21.7757, 1.6175, 8.6811], [20.3683, 3.9563, 7.6863], [19.5097, 0.686, 5.52], [19.483, 1.6466, 3.0322]]}}}, {"form": 2, "energy, eV": {"r²SCAN": 0.15, "PBEsol": 0.14, "RPBE": 0.14}, "in r²SCAN": {"parts": ["Si vacancy", "Rh on Si's site"], "the parts' distances from each other, from an antisite's lattice site": [4.06], "its vibrations' entropy over form 1's, with thermal expansion, in k": 0.5, "its share of these defects at 300 °C": 0.07}}, {"form": 3, "energy, eV": {"r²SCAN": 0.17, "PBEsol": 0.16, "RPBE": 0.15}, "in r²SCAN": {"parts": ["Si vacancy", "Rh on Si's site"], "the parts' distances from each other, from an antisite's lattice site": [4.68], "its vibrations' entropy over form 1's, with thermal expansion, in k": 0.5, "its share of these defects at 300 °C": 0.05}}, {"form": 4, "energy, eV": {"r²SCAN": 0.22, "PBEsol": 0.2, "RPBE": 0.19}, "in r²SCAN": {"parts": ["Si vacancy", "Rh on Si's site"], "the parts' distances from each other, from an antisite's lattice site": [4.68]}}, {"form": 5, "energy, eV": {"r²SCAN": 0.58, "PBEsol": 0.55, "RPBE": 0.51}, "in r²SCAN": {"parts": ["Rh vacancy", "Rh on Si's site", "Rh on Si's site"], "the parts' distances from each other, from an antisite's lattice site": [2.48, 2.53, 4.06], "other atoms far off any site, with that distance": [["Rh", 0.78], ["Rh", 0.69]]}}], "hops, with energies likewise": [{"hop": 1, "from form": 2, "to form": 4, "moves": ["Si goes 2.71 Å, from Si's site to Si's site"], "saddle, eV": {"r²SCAN": 0.86, "PBEsol": 0.97, "RPBE": 0.82}, "r²SCAN Vineyard prefactor from form 1, THz": 5.2}, {"hop": 2, "from form": 4, "to form": 1, "moves": ["Si goes 2.72 Å, from Si's site to Si's site"], "saddle, eV": {"r²SCAN": 0.91, "PBEsol": 1.02, "RPBE": 0.88}, "r²SCAN Vineyard prefactor from form 1, THz": 4.1}, {"hop": 3, "from form": 5, "to form": 2, "moves": ["Rh goes 1.71 Å, from Si's site to Rh's site"], "saddle, eV": {"r²SCAN": 0.86, "PBEsol": 0.85, "RPBE": 0.77}, "r²SCAN Vineyard prefactor from form 1, THz": 3.8}, {"hop": 4, "from form": 1, "to form": 5, "moves": ["Rh goes 1.82 Å along about ⟨201⟩, from Rh's site to Si's site"], "saddle, eV": {"r²SCAN": 0.97, "PBEsol": 0.9, "RPBE": 0.85}, "r²SCAN Vineyard prefactor from form 1, THz": 13.0}], "directions": {"in any direction": {"the hops in one period of r²SCAN's route, each in some orientation and sense": [4, 3, 1, 2, 4, 3, 1, 2], "limiting hop": {"r²SCAN": 4, "PBEsol": 2, "RPBE": 2}, "migration barrier, eV": {"r²SCAN": 0.97, "PBEsol": 1.02, "RPBE": 0.88, "spread": "0.14 eV, or 15% of their mean size"}, "activation energy, with its formation, eV": {"r²SCAN": 3.92, "PBEsol": 4.1, "RPBE": 3.61, "spread": "0.49 eV, or 13% of their mean size"}, "r²SCAN migration volume": 0.4, "rates": {"r²SCAN unstable mode, i THz": 2.7, "r²SCAN Vineyard prefactor from form 1, in the fixed cell, THz": 13.0, "prefactor with thermal expansion, as used, THz": 16.0, "prefactor in a method with another limiting hop or lowest form, from r²SCAN's vibrations of those, with thermal expansion, as used, THz": {"PBEsol": 39.0, "RPBE": 39.0}, "log10 of the passages over one such saddle each way, per second, over the number of defects in the lowest form": {"100 °C": {"r²SCAN": 0.1, "PBEsol": -0.2, "RPBE": 1.8, "spread": 2.0}, "300 °C": {"r²SCAN": 4.7, "PBEsol": 4.6, "RPBE": 5.9, "spread": 1.3}, "400 °C": {"r²SCAN": 5.9, "PBEsol": 6.0, "RPBE": 7.0, "spread": 1.1}}}, "log10 of the defect's own diffusion coefficient at 300 °C, in cm²/s": {"r²SCAN": -11.4, "PBEsol": -11.5, "RPBE": -10.5}, "limiting saddle, in r²SCAN": {"moving atoms": [{"element": "Rh", "off the straight line": 0.1, "neighbours": {"Si": "1 at 2.31, 1 at 2.46, 3 at 2.81", "Rh": "1 at 2.60, 1 at 2.67, 1 at 2.71, 1 at 2.75, 1 at 2.76"}, "Bader charge": -0.45, "Bader volume": 16.2}], "structure": {"elements, in order": "Si62Rh65", "positions": [[10.971, -6.2627, 1.1743], [2.9755, 0.7666, 1.6266], [14.8062, 6.275, 3.0676], [6.2803, -1.5969, 0.7411], [7.7574, -3.9325, 1.5918], [8.6496, -0.7535, 3.9263], [5.4403, 1.6386, 3.1072], [6.2723, 3.0842, 0.7421], [7.7534, 0.7418, 1.5975], [8.6142, 3.9571, 3.9373], [24.1542, 1.6015, 7.7398], [15.5943, -6.2381, 5.352], [7.7803, 0.7499, 6.2841], [17.9749, -5.3919, 8.5947], [14.7572, -3.0967, 3.0945], [15.6615, -1.5978, 0.7363], [7.7607, 5.4318, 1.597], [18.0381, -0.657, 3.9046], [10.2118, -3.1415, 3.0324], [10.977, -1.61, 0.7501], [12.4558, -3.9665, 1.6831], [13.3442, -0.6456, 3.8982], [19.4845, 6.2628, 7.7369], [10.974, -1.5464, 5.4446], [12.4486, -4.0424, 6.0972], [13.278, -0.7335, 8.6516], [10.0977, 1.6248, 3.086], [10.9596, 3.0868, 0.721], [12.4547, 0.7541, 1.5828], [13.307, 3.9464, 3.9381], [10.1031, 1.6453, 7.7832], [10.9582, 3.0928, 5.4287], [12.4487, 0.7608, 6.3105], [13.2813, 3.9311, 8.6598], [10.1045, 6.2911, 3.0885], [10.9664, 7.7684, 0.7455], [12.4369, 5.4189, 1.5803], [13.3731, 8.5447, 3.9371], [19.4622, -3.0948, 7.7776], [20.3255, -1.6265, 5.4364], [12.4501, 5.4108, 6.295], [22.6907, -0.7563, 8.6316], [14.7633, -3.0823, 7.7499], [15.6387, -1.5925, 5.4213], [17.1024, -3.9316, 6.2579], [17.9904, -0.7534, 8.6327], [14.7746, 1.6109, 3.066], [15.6028, 3.1083, 0.6831], [17.1794, 0.7952, 1.6311], [18.0796, 3.8032, 3.8775], [14.7631, 1.6082, 7.7929], [15.6488, 3.0993, 5.4271], [17.1196, 0.7197, 6.3003], [17.9911, 3.9412, 8.6098], [14.7908, 6.2674, 7.7802], [15.6849, 7.736, 5.4202], [17.1469, 5.3972, 6.2576], [17.9868, 8.6144, 8.6195], [19.4735, 1.5866, 7.7794], [20.3235, 2.9025, 5.433], [21.8412, 0.6931, 6.2938], [22.6567, 3.9516, 8.5766], [13.3621, -6.3458, 1.6317], [12.6132, -7.952, 3.9837], [11.8811, -5.3213, 3.6531], [10.0087, -8.6911, 0.6454], [8.6731, -1.6473, 1.6213], [7.7448, -3.0615, 3.9495], [6.34, -0.7151, 3.0409], [5.38, -3.9664, 0.6944], [8.6606, 3.0493, 1.6218], [7.7441, 1.6321, 3.9679], [15.7276, -5.3591, 3.0294], [5.3508, 0.7104, 0.7092], [18.005, -6.2963, 6.2935], [17.0779, -7.724, 8.6147], [15.6547, -5.364, 7.687], [14.8156, -8.7016, 5.4375], [18.0248, -1.651, 1.6341], [17.0918, -3.0117, 3.9708], [15.6839, -0.6899, 3.0191], [14.7554, -3.9699, 0.717], [13.3562, -1.6112, 1.6088], [12.4039, -2.8014, 4.0231], [10.9872, -0.6382, 3.0022], [10.1225, -4.0088, 0.7444], [13.367, -1.6184, 6.3735], [12.3841, -3.073, 8.6352], [11.0059, -0.6956, 7.735], [10.0611, -4.0206, 5.277], [13.3238, 3.0611, 1.603], [12.4215, 1.6544, 3.977], [10.991, 3.9802, 3.047], [10.0594, 0.7168, 0.6941], [13.338, 3.0522, 6.3293], [12.367, 1.6699, 8.6905], [20.3616, -5.3702, 7.7095], [10.0742, 0.7289, 5.4081], [3.9633, -1.6567, 1.6253], [12.4313, 6.299, 3.9827], [20.3638, -0.7649, 3.0661], [10.0743, 5.3834, 0.7], [22.7266, -1.6707, 6.3344], [21.7799, -3.0727, 8.6852], [20.3834, -0.7524, 7.76], [19.4328, -3.9656, 5.3841], [18.0052, -1.6437, 6.3319], [17.0882, -3.049, 8.6526], [15.6765, -0.6938, 7.7546], [14.7414, -3.9413, 5.3504], [8.515, -6.2162, 1.5064], [17.0229, 1.6283, 4.0076], [15.6488, 3.9684, 3.0585], [14.7659, 0.7258, 0.6905], [18.0144, 3.0273, 6.3264], [17.0875, 1.6313, 8.6658], [15.6725, 3.9714, 7.7458], [14.7513, 0.7073, 5.4043], [8.6956, -1.667, 6.3049], [17.1091, 6.3024, 8.6437], [25.0686, -0.7343, 7.7301], [14.7715, 5.3903, 5.3915], [13.3544, -6.3622, 6.3084], [21.7751, 1.6262, 8.6538], [20.3556, 3.9734, 7.6794], [19.4537, 0.6425, 5.5145], [19.6093, 1.9971, 3.1514]]}}}}, "for reference, copper's vacancy, calculated alike": {"migration barrier, eV": {"r²SCAN": 0.81, "PBEsol": 0.82, "RPBE": 0.69}, "activation energy, with its formation, eV": {"r²SCAN": 1.96, "PBEsol": 2.07, "RPBE": 1.68}}, "run_times": ["r²SCAN relaxation of the crystal, and its stresses in each functional, in our DFT code (8 atoms): 77 s on 16 vCPUs (AMD EPYC).", "r²SCAN relaxation in our DFT code, 7 runs (127 to 128 atoms): 17 to 123 s each on 16 vCPUs (AMD EPYC).", "r²SCAN single point, with a search for lower electronic states, in our DFT code (128 atoms): 478 s on 16 vCPUs (AMD EPYC).", "PBEsol single point, with a search for lower electronic states, in our DFT code (128 atoms): 218 s on 16 vCPUs (AMD EPYC).", "RPBE single point, with a search for lower electronic states, in our DFT code (128 atoms): 205 s on 16 vCPUs (Intel Xeon).", "r²SCAN vibrations in our DFT code, 4 runs (127 to 128 atoms): 20 to 1,080 s each on one H200.", "search for forms and paths on a learned potential (127 atoms): 1,012 s on 16 vCPUs (Intel Xeon).", "r²SCAN single points on proposed structures in our DFT code, 5 runs (127 atoms): 233 to 378 s each on 16 vCPUs (AMD EPYC).", "r²SCAN climbing-image elastic band in our DFT code, 4 runs (127 atoms): 26 to 35 s each on one H200.", "r²SCAN single point, with a search for lower electronic states, in our DFT code, 9 runs (127 atoms): 22 to 30 s each on one H200.", "PBEsol single point, with a search for lower electronic states, in our DFT code, 9 runs (127 atoms): 13 to 23 s each on one H200.", "RPBE single point, with a search for lower electronic states, in our DFT code, 9 runs (127 atoms): 16 to 24 s each on one H200."]}